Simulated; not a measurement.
{"material": "Im-3m Fe(100) on Pmc2₁ InGaN₂(100) [wurtzite (11-20)]", "family": "metals on semiconductors and insulators", "design": {"substrate": "InGaN2", "film": "Fe", "fit": 1}, "method": "One abrupt interface between two stoichiometric slabs in vacuum, at 0 K, with the film strained to the substrate. Indices are on the axes of each space group's standard setting. Each crystal was relaxed beforehand in r²SCAN+rVV10 in VASP. The learned potential PET-MAD ranked its faces and endings, and with D3 chose the arrangement, and but for magnetic metals and some other magnets set the film's thinning and inner displacements and each slab's far face, which DFT holds as they are. r²SCAN+rVV10 in our DFT code (PAW, 480 eV, dipole correction) relaxed up to 6 Å on each side of the interface, and the same atoms of each slab alone, for up to three pairs of endings. The values are those of the pair with the highest work of separation less the cost of its two cuts, which is the potential's less what the bare slabs gain in DFT. Band edges are those of the unstrained bulk crystals in HSE06, plus any spin–orbit shift from r²SCAN in VASP, lined up by the atoms' potentials in each slab's middle, and followed to the interface along any field there.", "check_against_measurements": {"summary": "The barriers were compared with published measurements on 249 pairs, whatever face was measured and with a pair's two barriers related by its measured gap, and were 0.45 eV off for electrons and 0.53 for holes (root mean square), with the largest misses on wide gaps. Their differences between two substrates under one metal beat predicting none, though for electrons only narrowly without the gaps of over 5 eV, but those between two metals on one substrate didn't: they were 0.44 eV off against 0.38, though 70% of those measured at 0.2 eV or more had the right sign. The works were compared with those of 62 pairs, mostly from liquid drops on ceramics or glass and then raised by 28% (the median by which the solid metals' calculated surface energies exceed their liquids' measured surface tensions), and were 0.76 J/m² too high on average, most of all on nitrides, SiC and diamond, and their differences were worse than predicting none (1.04 against 0.54 J/m²). The dipole is unchecked. Where two metals' barriers were calculated to differ by 0.65 eV or more, the measured difference was typically a third of that, so a ranking of metals is the calculation's, and may not hold in real contacts. The 25 electron barriers that were calculated at 0.6 eV or less, with 1.5 eV or more for holes, were 0.5 eV too low on average. About a fifth of the library was added after this comparison: most of its magnets, ordered alloys and semimetals, every crystal of over 24 atoms, and those with Pr, Nd or a noble gas. Eleven electron barriers with those metals, seven of them Cr's, were then 0.77 eV off, or 0.43 without Cr on BN, which was 2.2 eV too low. Three more were stopped unfinished.", "properties": {"electron barrier": {"bar": "missed, with an error in a change of substrate of 0.63 eV, against a bar of 0.40 and 1.31 for predicting no change", "least_change_taken_as_resolved": "0.65 eV"}, "hole barrier": {"bar": "missed, with an error in a change of substrate of 0.80 eV, against a bar of 0.40 and 1.71 for predicting no change", "least_change_taken_as_resolved": "0.8 eV"}}, "failed": {"a barrier's change between two metals on one substrate": "an error of 0.44 eV, against a bar of 0.40 and 0.38 for predicting no change", "work of separation": "an error in a change of 1.04 J/m², against a bar of 0.45 and 0.54 for predicting no change"}}, "known_limit": "Against measurements of liquid metals on crystals with a gap, this method's works of separation did worse than predicting no change. They are those of ideal, clean faces, and can be many times the measured ones, above all on diamond, SiC and nitrides.", "warnings": ["Under this face, InGaN₂'s ordered cell has planes with unlike shares of In and Ga, where a random alloy's are alike. So its bare levels and the values belong to this ordering and ending, and needn't be the alloy's.", "InGaN₂ is a small ordered cell, which stands for a crystal whose mixed atoms are usually disordered. Its gap and band edges may differ from a random one's by a few tenths of an eV.", "Nothing tests how far the two crystals would react in time, or whether this interface could be grown. Other faces, endings or oxygen contents can give very different values."], "caution": "Some of these results are doubtful; see the notes after them.", "substrate": {"formula": "InGaN2", "space_group": "Pmc2_1", "lattice_lengths_A": [3.341, 5.848, 5.45], "face": "(100)", "cells_in_the_ending": 1, "outer_planes_before_relaxing": "Ga₂N₂, In₂N₂ at 1.7 Å", "on_the_relaxed_bare_face": "each element's outermost atom lies at a depth of 0.0 Å for N, 0.3 Å for Ga and 1.6 Å for In", "hse06_gap_eV": 1.59, "r2scan_rvv10_gap_without_spin_orbit_coupling_eV": 0.82, "spin_orbit_coupling_included": true, "bare_ionisation_energy_eV": 6.71, "bare_electron_affinity_eV": 5.11}, "film": {"formula": "Fe", "space_group": "Im-3m", "lattice_lengths_A": [2.855, 2.855, 2.855], "face": "(100)", "cells_in_the_ending": 1, "outer_planes_before_relaxing": "Fe, Fe at 1.4 Å, Fe at 2.9 Å", "note": "The lattice lengths are the unstrained crystal's, and the bare levels the strained film's.", "bare_work_function_eV": 3.88}, "fit": "4 cells of Fe(100) on 1 of InGaN₂(100), with [010] along [001], in 31.9 Å² and 92 atoms; the film is strained by +2.4% and −4.6% in the plane and +1.2% along its normal", "values": {"electron_barrier_eV": -0.26, "hole_barrier_eV": 1.85, "work_of_separation_J_per_m2": 2.19, "shortest_distance_across_A": 1.92, "interface_dipole_eV": -0.98}, "standard_errors": {"electron_barrier_eV": 0.26, "hole_barrier_eV": 0.26, "interface_dipole_eV": 0.26}, "definitions": {"electron_barrier_eV": "The substrate's conduction edge less the Fermi level.", "hole_barrier_eV": "The Fermi level less the substrate's valence edge.", "work_of_separation_J_per_m2": "The energy to part the interface into two relaxed slabs, with the film still strained.", "shortest_distance_across_A": "The shortest distance between an atom of the substrate and one of the film.", "interface_dipole_eV": "How far joining raises the film's levels against the substrate's, from where a common vacuum level puts them.", "standard_errors": "Rough allowances for tied endings, a field in a slab, charge in r²SCAN's bands or a semimetal's gap on the k-mesh. They aren't statistical, and leave out the method's own error."}, "search": ["the learned potential PET-MAD, with D3's dispersion, relaxed 32 placings of 2 pairs of endings, and has a work of separation of 3.64 J/m² for this one", "InGaN₂ ends, before relaxing and in one cell of its face, in Ga₂N₂, In₂N₂ at 1.7 Å", "InGaN₂'s indices are on its ordered cell's axes, and its (100) is the (11-20) face of its parent wurtzite", "the potential has no spin, and was given Cr in place of Fe", "in the search, ferromagnetic Fe kept its bulk's structure throughout"], "other_endings": ["in the same DFT with InGaN₂ ending in In₂N₂, Ga₂N₂ at 1.7 Å, which ranks 0.16 J/m² behind: electron barrier −0.18 eV, hole barrier 1.77 eV, dipole +0.12 eV and work of separation 2.03 J/m², with a bare ionisation energy of 5.53 eV for InGaN₂ and Fe–N nearest across (its joined cell's furthest atom, of N, moved 1.08 Å; less sure, for charge in r²SCAN's own bands and a negative barrier)"], "bonding": "shortest distance across 1.92 Å (Fe–N, the film's atom first); contacts within 1.17 times their covalent radii and 0.7 Å of both atoms' shortest: Fe–N 12.6 per nm² at 1.92–1.96 Å, Fe–Ga 12.6 per nm² at 2.38–2.51 Å", "structure": {"cell_A": [[5.45, 0.0, 0.0], [0.0, 5.848, 0.0], [0.0, 0.0, 48.0]], "symbols": "In In N N Ga Ga N N In In N N Ga Ga N N In In N N Ga Ga N N In In N N Ga Ga N N In In N N Ga Ga N N In In N N Ga Ga N N In In N N Ga Ga N N Fe Fe Fe Fe Fe Fe Fe Fe Fe Fe Fe Fe Fe Fe Fe Fe Fe Fe Fe Fe Fe Fe Fe Fe Fe Fe Fe Fe Fe Fe Fe Fe Fe Fe Fe Fe", "substrate_atoms": 56, "positions_from_the_learned_potential_A": [[0.11, 4.96, 6.65], [2.84, 0.89, 6.66], [2.16, 4.76, 6.55], [4.89, 1.09, 6.55], [2.73, 3.87, 8.16], [0.0, 1.98, 8.16], [4.67, 3.75, 8.15], [1.95, 2.1, 8.16], [0.0, 4.83, 9.86], [2.73, 1.01, 9.86], [2.18, 4.77, 9.86], [4.9, 1.08, 9.86], [2.73, 3.86, 11.52], [0.01, 1.99, 11.52], [4.68, 3.76, 11.52], [1.95, 2.09, 11.52], [0.0, 4.84, 13.19], [2.73, 1.01, 13.19], [2.17, 4.77, 13.19], [4.9, 1.08, 13.19], [2.73, 3.86, 14.87], [0.01, 1.99, 14.87], [4.68, 3.76, 14.87], [1.95, 2.09, 14.87], [0.0, 4.84, 16.54], [2.73, 1.01, 16.54], [2.17, 4.77, 16.54], [4.9, 1.08, 16.54], [2.73, 3.86, 18.21], [0.01, 1.99, 18.21], [4.68, 3.76, 18.21], [1.95, 2.09, 18.21], [0.0, 4.84, 19.88], [2.73, 1.01, 19.88], [2.17, 4.77, 19.88], [4.9, 1.08, 19.88], [2.73, 3.86, 21.55], [0.01, 1.99, 21.55], [4.68, 3.76, 21.55], [1.95, 2.09, 21.55], [0.0, 4.84, 23.22], [2.73, 1.01, 23.22], [2.17, 4.77, 23.22], [4.9, 1.08, 23.22], [2.73, 3.85, 24.84], [0.01, 1.99, 24.84], [4.68, 3.77, 24.93], [1.95, 2.08, 24.93], [5.43, 4.81, 26.62], [2.7, 1.03, 26.62], [2.13, 4.79, 26.43], [4.86, 1.06, 26.43], [2.59, 4.16, 28.18], [5.31, 1.68, 28.18], [4.46, 4.64, 28.57], [1.73, 1.21, 28.56], [1.48, 2.92, 41.45], [2.84, 1.46, 40.01], [1.48, 2.92, 38.56], [2.84, 1.46, 37.12], [1.48, 2.92, 35.68], [2.84, 1.46, 34.23], [1.48, 2.92, 32.79], [2.84, 1.46, 31.34], [1.48, 2.92, 29.9], [4.2, 2.92, 41.45], [0.12, 1.46, 40.01], [4.2, 2.92, 38.56], [0.12, 1.46, 37.12], [4.2, 2.92, 35.68], [0.12, 1.46, 34.23], [4.2, 2.92, 32.79], [0.12, 1.46, 31.34], [4.2, 2.92, 29.9], [1.48, 0.0, 41.45], [2.84, 4.39, 40.01], [1.48, 0.0, 38.56], [2.84, 4.39, 37.12], [1.48, 0.0, 35.68], [2.84, 4.39, 34.23], [1.48, 0.0, 32.79], [2.84, 4.39, 31.34], [1.48, 0.0, 29.9], [4.2, 0.0, 41.45], [0.12, 4.39, 40.01], [4.2, 0.0, 38.56], [0.12, 4.39, 37.12], [4.2, 0.0, 35.68], [0.12, 4.39, 34.23], [4.2, 0.0, 32.79], [0.12, 4.39, 31.34], [4.2, 0.0, 29.9]], "relaxed_positions_A": [[0.11, 4.96, 6.65], [2.84, 0.89, 6.66], [2.16, 4.76, 6.55], [4.89, 1.09, 6.55], [2.73, 3.87, 8.16], [0.0, 1.98, 8.16], [4.67, 3.75, 8.15], [1.95, 2.1, 8.16], [0.0, 4.83, 9.86], [2.73, 1.01, 9.86], [2.18, 4.77, 9.86], [4.9, 1.08, 9.86], [2.73, 3.86, 11.52], [0.01, 1.99, 11.52], [4.68, 3.76, 11.52], [1.95, 2.09, 11.52], [0.0, 4.84, 13.19], [2.73, 1.01, 13.19], [2.17, 4.77, 13.19], [4.9, 1.08, 13.19], [2.73, 3.86, 14.87], [0.01, 1.99, 14.87], [4.68, 3.76, 14.87], [1.95, 2.09, 14.87], [0.0, 4.84, 16.54], [2.73, 1.01, 16.54], [2.17, 4.77, 16.54], [4.9, 1.08, 16.54], [2.73, 3.86, 18.21], [0.01, 1.99, 18.21], [4.68, 3.76, 18.21], [1.95, 2.09, 18.21], [0.0, 4.84, 19.88], [2.73, 1.01, 19.88], [2.17, 4.77, 19.88], [4.9, 1.08, 19.88], [2.73, 3.86, 21.55], [0.01, 1.99, 21.55], [4.68, 3.76, 21.55], [1.95, 2.09, 21.55], [0.0, 4.84, 23.22], [2.73, 1.01, 23.22], [2.17, 4.77, 23.22], [4.9, 1.08, 23.22], [2.74, 3.86, 24.86], [0.01, 1.99, 24.86], [4.68, 3.76, 24.9], [1.95, 2.09, 24.9], [5.44, 4.8, 26.6], [2.72, 1.05, 26.6], [2.14, 4.79, 26.46], [4.87, 1.06, 26.46], [2.64, 4.28, 28.26], [5.37, 1.57, 28.26], [4.56, 4.28, 28.47], [1.83, 1.56, 28.47], [1.81, 2.92, 41.54], [3.18, 1.46, 40.09], [1.81, 2.92, 38.65], [3.18, 1.46, 37.21], [1.81, 2.92, 35.76], [3.18, 1.46, 34.31], [1.81, 2.91, 32.85], [3.21, 1.44, 31.41], [1.81, 2.8, 29.94], [4.54, 2.92, 41.54], [0.45, 1.46, 40.09], [4.54, 2.92, 38.65], [0.45, 1.46, 37.21], [4.54, 2.92, 35.76], [0.44, 1.46, 34.31], [4.53, 2.94, 32.85], [0.41, 1.45, 31.41], [4.54, 3.05, 29.94], [1.81, -0.0, 41.54], [3.18, 4.39, 40.09], [1.81, -0.0, 38.65], [3.18, 4.39, 37.21], [1.81, -0.0, 35.76], [3.17, 4.39, 34.31], [1.8, 0.02, 32.86], [3.13, 4.4, 31.41], [1.81, 0.18, 29.86], [4.54, -0.0, 41.54], [0.45, 4.39, 40.09], [4.54, -0.0, 38.65], [0.45, 4.39, 37.21], [4.54, -0.0, 35.76], [0.45, 4.39, 34.31], [4.53, -0.02, 32.86], [0.48, 4.4, 31.41], [4.54, -0.18, 29.86]], "largest_force_eV_per_A": 0.063}, "notes_on_the_results": {"warnings": ["The Fermi level has reached r²SCAN's own conduction band, whose carriers hold it back, so the barriers are less sure. The edges are read just behind the relaxed atoms.", "A negative barrier's size isn't reliable, since the edges were corrected after the charge had settled, and the k-mesh misses the band's extremum. It means that there is little or no barrier, and that the other is about the gap."]}, "run_times": ["structure search with the learned potential PET-MAD and D3 (92 atoms): 195 s on 16 vCPUs (AMD EPYC).", "r²SCAN+rVV10 potentials and edges of a bulk crystal in our DFT code (8 atoms): 4 s on 16 vCPUs (AMD EPYC).", "HSE06 band edges of a bulk crystal in our DFT code (8 atoms): 22 s on 16 vCPUs (AMD EPYC).", "r²SCAN+rVV10 relaxation of a slab in our DFT code, 6 runs (36 to 92 atoms): 52 to 2,741 s each on 16 vCPUs (AMD EPYC, Intel Xeon).", "r²SCAN+rVV10 single point of a slab in our DFT code, 2 runs (92 atoms): 227 to 232 s each on 60 vCPUs (AMD EPYC).", "r²SCAN+rVV10 single point of a slab in our DFT code, 3 runs (36 to 56 atoms): 58 to 104 s each on 16 vCPUs (AMD EPYC)."]}